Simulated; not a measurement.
{"film": "amorphous In–Zn oxide (In:Zn = 1:1)", "defect": "an oxygen vacancy", "series": "Oxygen vacancies in amorphous In–Zn oxide (In:Zn = 1:1), from site to site", "method": "Plane-wave PAW DFT in our DFT code, at the one k-point (¼, ¼, ¼) and at the film's own fixed lattice. r²SCAN found the structures, with the middle of a smooth cutoff at 330 eV in the searches and then at 540 eV. HSE06, DD-PBE0 and HISS are single points at those structures, at 510 eV. DD-PBE0 has 1/ε∞ = 0.248 of exact exchange, by the film's calculated ε∞, and HISS is a double range-separated hybrid. An even number of electrons was relaxed without spin, and then tested for a lower magnetic state in r²SCAN, but in the hybrids only at saddles with a narrow gap. \"HSE06, relaxed\" is no single point, but has each structure converged again in HSE06. At each charge DFT relaxed starting structures about the site, and for a full shell that stayed there a learned potential proposed more. The lowest form at the site was taken, which needn't be the lowest in the cell. Where hops were searched, it then settled, step by step, into any lower minimum that it reaches with its electrons kept, either over less than 0.2 eV or, if that minimum is no hop away, by a way no higher than its lowest hop. Values are for the settled form unless they say otherwise. A vacancy lies at that O site of the perfect film which is left over when all O are matched to those by the least movement, so it can move while trapped electrons stay on some of the same metals. An ionised one often settles at another site, and its main level then includes that move. Annealing, which wasn't done, would let an ionised one find lower sites and the glass close up further about it, and so raise its levels. A hop moves an O or H by over 1.5 Å to another site, or changes what an H is bonded to. It keeps any trapped electrons at every minimum and saddle on its way, and in r²SCAN has a barrier back of at least 0.15 eV. Its barrier is r²SCAN's highest saddle over the start, with no zero-point energy or correction for images. Where it has several, those within 0.1 eV of that one were tested too, and some lower ones, as where its prefactor is large. Its rate adds the waiting time over any of them that lengthens the wait by a quarter or more in some method. An untested one may still be the slowest. A rate is along that one way, and counts no time in any minimum but the start. A hop's end may fall further. A single hop may be undone, so these aren't the activation energies of diffusion. Climbing-image nudged elastic bands (NEBs) ran towards the likeliest neighbouring minima. A saddle was sought at each hump, and any that converged was relaxed down both sides, until saddles, or NEBs with no hump, joined the two ends, or a few rounds had run. The lowest hops found are given, with each sort of end in turn. Rates are from harmonic transition-state theory with quantum modes and no thermal expansion, times Skodje and Truhlar's tunnelling factor for a parabolic barrier. A prefactor is one saddle's rate divided by exp(−barrier/kT), so it includes the zero-point energy, which the barrier leaves out. Every method's rate has r²SCAN's prefactor, in which any other mode within 15 cm⁻¹ of zero counts as 15. The modes are the whole cell's, at the lower cutoff. Structures and charges are r²SCAN's. In, Ga and Zn count as bonded to O within 2.65, 2.35 and 2.5 Å, and to H within 2.45, 2.2 and 2.25. A bond to O is broken or made if it passes that by 0.15 Å on both sides. Coordinates are in Å from the O, the vacant site, the H or the middle of two H.", "film's_making": "The film is modelled by 7 cubic, periodic and stoichiometric cells of 162 atoms, with no surface and no hydrogen of their own. A learned potential cooled each from a melt, at 10 K/ps from 1,900 to 700 K, at no pressure. 5 more of this film's cells were dropped for beginning to crystallise. r²SCAN relaxed the cells to zero pressure, though a cube keeps a shear stress of about 1 GPa, and aged them: it put a vacancy (neutral, and +2) or a proton at each O, or a hydride beside each metal atom, relaxed, undid that and relaxed again, and kept any form that was over 0.04 eV lower with no O–O or metal–metal bond. A wider search can still find lower ones. A sputtered or ALD film isn't made so, and its structure may differ.", "known_errors": "At 34 sites r²SCAN's search was repeated with twice the effort and another seed. Of their 50 lowest barriers, 37 stayed within 0.05 eV. The rest moved by a median of 24%, and three several-fold, mostly as the defect began in another form. At the full cutoff and with opposite finite differences, 12 hops' r²SCAN prefactors moved by 0.08 of a decade (root mean square; 20%), but the harmonic approximation itself wasn't tested. Converged again in cells eight times as large, in r²SCAN at the lower cutoff, 61 barriers moved by 0.10 eV (root mean square; 12% of their mean), and most where the defect rearranges the film widely. Nine more had saddles whose filled level lay over r²SCAN's conduction edge or within 0.3 eV of it, and at least four of those ionised. Even with their electrons kept at the defect, the nine fell by 25% on average (17% in HSE06 at those structures), and two by over 75%. At the same structures, 31 r²SCAN barriers differed in VASP by 0.05 eV (root mean square; 6%). Against the RPA at the same structures, 36 barriers of defects with H were on average 12% lower in r²SCAN, and 7 to 8% in HSE06 and DD-PBE0, while HISS's scattered by 12%. For 24 of bare vacancies, the root mean square difference was 5% in HSE06 and DD-PBE0, 10% in r²SCAN and 14% in HISS. ", "lab_check": "We found no measured barrier or rate that is known to be this defect's, so these values are unchecked. Models of films' anneals and transistors' drift that were built on like calculations have missed their tests against measurements.", "cell": {"atoms": "In36 Zn36 O90", "side_Å": 12.68, "film's_density_g/cm³": 6.32}, "site": "cell 3, site 139 (In3Zn), an O that was chosen at random, apart from its cell's others", "charges": [{"charge": "+2", "start": {"vacant_O_site_in_the_perfect_film,_which_isn't_the_chosen_one": {"its_metals_(and_how_many_O_each_has)": "Zn at 1.98 Å (4 O), In at 2.11 Å (6 O), In at 2.30 Å (6 O), Zn at 2.38 Å (5 O), In at 2.57 Å (6 O)", "Bader_charge_e": -1.29, "electron's_potential_energy_over_the_mean_at_O_eV": 0.37}}, "search": "26 relaxations at neighbouring places, 61 NEBs and 64 saddles", "hops": [{"hop": "the vacancy moves", "saddles_on_the_way": 1, "film's_change": {"furthest_move": "O by 2.16 Å", "move_over_0.5_Å": "3 O and 3 Zn", "bonds_broken": "1 In–O and 4 Zn–O", "bonds_made": "1 In–O and 5 Zn–O"}, "saddle": {"its_unstable_mode_moves_most": "O", "moving_O's_metals": "In at 2.01 Å (5 O), In at 2.05 Å (5 O), Zn at 2.09 Å (4 O)", "atoms_within_3.5_Å_of_the_moving_O_xyz": "O 0.00 0.00 0.00; In 0.78 1.53 1.06; In -1.29 -1.29 -0.93; Zn 1.85 -0.79 -0.59; O 0.67 -2.35 -0.73; Zn -1.39 2.02 -1.17; O 2.69 0.50 0.52; Zn -1.17 -1.39 2.11; O -1.32 2.40 0.78; O -2.39 0.46 -1.80; O 0.36 2.46 -1.88; O -2.34 -2.06 0.72; O 0.69 1.19 3.13; O 0.56 -1.94 2.78", "imaginary_wavenumber_cm⁻¹": 141}, "end": {"metals_about_the_emptied_site": "In3Zn"}, "end_over_the_start_eV": {"r²SCAN": 0.4, "HSE06": 0.59, "DD-PBE0": 0.58, "HISS": 0.79, "HSE06, relaxed": 0.57}, "barrier_eV": {"r²SCAN": 0.91, "HSE06": 0.95, "DD-PBE0": 0.95, "HISS": 0.97, "HSE06, relaxed": 0.94}, "barrier's_range_across_methods": {"eV": 0.06, "percent_of_their_mean": 7}, "zero-point_change_eV": -0.02, "rates": {"100 °C": {"prefactor_THz": 24.0, "log10_of_the_rate_per_second": {"r²SCAN": 1.1, "HSE06": 0.5, "DD-PBE0": 0.5, "HISS": 0.3, "HSE06, relaxed": 0.6}, "range_in_decades": 0.9}, "250 °C": {"prefactor_THz": 24.0, "log10_of_the_rate_per_second": {"r²SCAN": 4.7, "HSE06": 4.2, "DD-PBE0": 4.2, "HISS": 4.0, "HSE06, relaxed": 4.3}, "range_in_decades": 0.6}, "400 °C": {"prefactor_THz": 24.0, "log10_of_the_rate_per_second": {"r²SCAN": 6.6, "HSE06": 6.3, "DD-PBE0": 6.2, "HISS": 6.1, "HSE06, relaxed": 6.3}, "range_in_decades": 0.5}}}, {"hop": "the vacancy moves", "saddles_on_the_way": 2, "film's_change": {"furthest_move": "O by 2.79 Å", "move_over_0.5_Å": "7 O and 3 Zn", "bonds_broken": "3 In–O and 5 Zn–O", "bonds_made": "4 In–O and 4 Zn–O"}, "saddle": {"its_unstable_mode_moves_most": "O", "moving_O's_metals": "Zn at 1.88 Å (3 O), In at 2.23 Å (5 O), In at 2.24 Å (6 O)", "atoms_within_3.5_Å_of_the_moving_O_xyz": "O 0.00 0.00 0.00; Zn 1.54 -0.08 1.07; In -1.91 -0.57 0.99; In 0.64 1.84 -1.10; O -0.63 -0.22 2.69; In 0.93 -2.66 -0.33; O -1.07 0.97 -2.46; O 2.65 -1.30 0.10; O -2.37 -1.74 -0.70; O 0.43 -2.04 -2.30; O 1.95 0.69 -2.35; O -3.04 1.05 0.17; O -0.57 3.24 -0.24; O 1.98 1.05 2.45; In 0.40 -0.30 -3.46", "imaginary_wavenumber_cm⁻¹": 55}, "end": {"metals_about_the_emptied_site": "In3Zn"}, "end_over_the_start_eV": {"r²SCAN": 0.95, "HSE06": 1.15, "DD-PBE0": 1.15, "HISS": 1.39, "HSE06, relaxed": 1.16}, "barrier_eV": {"r²SCAN": 1.18, "HSE06": 1.39, "DD-PBE0": 1.39, "HISS": 1.61, "HSE06, relaxed": 1.41}, "barrier's_range_across_methods": {"eV": 0.43, "percent_of_their_mean": 31}, "zero-point_change_eV": -0.06, "rates": {"100 °C": {"prefactor_THz": 2.3, "log10_of_the_rate_per_second": {"r²SCAN": -3.6, "HSE06": -6.4, "DD-PBE0": -6.4, "HISS": -9.4, "HSE06, relaxed": -6.7}, "range_in_decades": 5.8}, "250 °C": {"prefactor_THz": 1.7, "log10_of_the_rate_per_second": {"r²SCAN": 0.8, "HSE06": -1.1, "DD-PBE0": -1.1, "HISS": -3.3, "HSE06, relaxed": -1.4}, "range_in_decades": 4.1}, "400 °C": {"prefactor_THz": 1.5, "log10_of_the_rate_per_second": {"r²SCAN": 3.3, "HSE06": 1.8, "DD-PBE0": 1.8, "HISS": 0.1, "HSE06, relaxed": 1.6}, "range_in_decades": 3.2}}}, {"hop": "the vacancy moves", "saddles_on_the_way": 2, "film's_change": {"furthest_move": "O by 2.90 Å", "move_over_0.5_Å": "3 O, 3 Zn and 1 In", "bonds_broken": "1 In–O and 6 Zn–O", "bonds_made": "3 In–O and 4 Zn–O"}, "saddle": {"its_unstable_mode_moves_most": "O", "moving_O's_metals": "Zn at 2.00 Å (5 O), In at 2.10 Å (6 O), In at 2.15 Å (5 O), Zn at 2.42 Å (5 O)", "atoms_within_3.5_Å_of_the_moving_O_xyz": "O 0.00 0.00 0.00; Zn 0.88 -1.66 0.67; In 0.05 0.78 -1.95; In -0.75 0.63 1.91; Zn 2.14 0.84 0.76; O 1.67 -0.56 2.08; O 1.88 1.66 -1.09; O -1.92 -1.01 1.91; O -1.44 2.15 -1.46; O -0.72 -2.90 0.32; O -0.25 2.68 1.69; Zn -2.87 1.46 -0.37; In -2.64 -1.93 0.18; O 1.95 -2.57 -0.76; Zn -0.69 3.32 -0.17; O 1.17 -0.54 -3.23", "imaginary_wavenumber_cm⁻¹": 67}, "end": {"metals_about_the_emptied_site": "InZn3"}, "end_over_the_start_eV": {"r²SCAN": 0.82, "HSE06": 0.9, "DD-PBE0": 0.89, "HISS": 1.03, "HSE06, relaxed": 0.9}, "barrier_eV": {"r²SCAN": 1.26, "HSE06": 1.31, "DD-PBE0": 1.32, "HISS": 1.52, "HSE06, relaxed": 1.32}, "barrier's_range_across_methods": {"eV": 0.26, "percent_of_their_mean": 19}, "zero-point_change_eV": -0.04, "rates": {"100 °C": {"prefactor_THz": 13.0, "log10_of_the_rate_per_second": {"r²SCAN": -3.9, "HSE06": -4.6, "DD-PBE0": -4.7, "HISS": -7.4, "HSE06, relaxed": -4.7}, "range_in_decades": 3.5}, "250 °C": {"prefactor_THz": 11.0, "log10_of_the_rate_per_second": {"r²SCAN": 0.9, "HSE06": 0.4, "DD-PBE0": 0.4, "HISS": -1.6, "HSE06, relaxed": 0.3}, "range_in_decades": 2.5}, "400 °C": {"prefactor_THz": 10.0, "log10_of_the_rate_per_second": {"r²SCAN": 3.6, "HSE06": 3.2, "DD-PBE0": 3.2, "HISS": 1.6, "HSE06, relaxed": 3.1}, "range_in_decades": 1.9}}}]}], "note_on_the_runs": "A run of rough relaxations has up to four, with the time of all and the steps of the longest.", "run_times": ["rough r²SCAN relaxations of a search, in our DFT code, 13 runs (161 atoms): 57 to 518 s each on 8 vCPUs (AMD EPYC, Intel Xeon).", "rough r²SCAN bands, with their saddles and descents, in our DFT code, 72 runs (161 atoms): 67 to 1,831 s each on 8 vCPUs (AMD EPYC, Intel Xeon).", "r²SCAN saddle search and single point, in our DFT code, 3 runs (161 atoms): 172 to 209 s each on 8 vCPUs (AMD EPYC).", "single points in HSE06, DD-PBE0, HISS, with the search for lower states, in our DFT code, 6 runs (161 atoms): 34 to 35 s each on one H200.", "HSE06 saddle search and single point, in our DFT code, 3 runs (161 atoms): 24 to 27 s each on one H200.", "r²SCAN relaxation and single point, in our DFT code, 4 runs (161 atoms): 141 to 234 s each on 8 vCPUs (AMD EPYC).", "HSE06 relaxation and single point, in our DFT code (161 atoms): 22 s on one H100.", "the whole cell's rough r²SCAN force constants, by finite differences, in our DFT code, 4 runs (161 atoms): 144 to 158 s each on one H200.", "HSE06 relaxation and single point, in our DFT code, 2 runs (161 atoms): 19 to 20 s each on one H200."]}